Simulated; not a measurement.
{"material": "Pm-3m ScRh₃(110) on F-43m ScAuSn(110)", "family": "metals on semiconductors and insulators", "design": {"substrate": "ScAuSn", "film": "ScRh3", "fit": 1}, "method": "One abrupt interface between two stoichiometric slabs in vacuum, at 0 K, with the film strained to the substrate. Indices are on the axes of each space group's standard setting. Each crystal was relaxed beforehand in r²SCAN+rVV10 in VASP. The learned potential PET-MAD ranked its faces and endings, and with D3 chose the arrangement, and but for magnetic metals and some other magnets set the film's thinning and inner displacements and each slab's far face, which DFT holds as they are. r²SCAN+rVV10 in our DFT code (PAW, 480 eV, dipole correction) relaxed up to 6 Å on each side of the interface, and the same atoms of each slab alone, for up to three pairs of endings. The values are those of the pair with the highest work of separation less the cost of its two cuts, which is the potential's less what the bare slabs gain in DFT. Band edges are those of the unstrained bulk crystals in HSE06, plus any spin–orbit shift from r²SCAN in VASP, lined up by the atoms' potentials in each slab's middle, and followed to the interface along any field there.", "check_against_measurements": {"summary": "The barriers were compared with published measurements on 249 pairs, whatever face was measured and with a pair's two barriers related by its measured gap, and were 0.45 eV off for electrons and 0.53 for holes (root mean square), with the largest misses on wide gaps. Their differences between two substrates under one metal beat predicting none, though for electrons only narrowly without the gaps of over 5 eV, but those between two metals on one substrate didn't: they were 0.44 eV off against 0.38, though 70% of those measured at 0.2 eV or more had the right sign. The works were compared with those of 62 pairs, mostly from liquid drops on ceramics or glass and then raised by 28% (the median by which the solid metals' calculated surface energies exceed their liquids' measured surface tensions), and were 0.76 J/m² too high on average, most of all on nitrides, SiC and diamond, and their differences were worse than predicting none (1.04 against 0.54 J/m²). The dipole is unchecked. Where two metals' barriers were calculated to differ by 0.65 eV or more, the measured difference was typically a third of that, so a ranking of metals is the calculation's, and may not hold in real contacts. The 25 electron barriers that were calculated at 0.6 eV or less, with 1.5 eV or more for holes, were 0.5 eV too low on average. About a fifth of the library was added after this comparison: most of its magnets, ordered alloys and semimetals, every crystal of over 24 atoms, and those with Pr, Nd or a noble gas. Eleven electron barriers with those metals, seven of them Cr's, were then 0.77 eV off, or 0.43 without Cr on BN, which was 2.2 eV too low. Three more were stopped unfinished.", "properties": {"electron barrier": {"bar": "missed, with an error in a change of substrate of 0.63 eV, against a bar of 0.40 and 1.31 for predicting no change", "least_change_taken_as_resolved": "0.65 eV"}, "hole barrier": {"bar": "missed, with an error in a change of substrate of 0.80 eV, against a bar of 0.40 and 1.71 for predicting no change", "least_change_taken_as_resolved": "0.8 eV"}}, "failed": {"a barrier's change between two metals on one substrate": "an error of 0.44 eV, against a bar of 0.40 and 0.38 for predicting no change", "work of separation": "an error in a change of 1.04 J/m², against a bar of 0.45 and 0.54 for predicting no change"}}, "known_limit": "Against measurements of liquid metals on crystals with a gap, this method's works of separation did worse than predicting no change. They are those of ideal, clean faces, and can be many times the measured ones, above all on diamond, SiC and nitrides. Our DFT code often warns that a k-mesh, which is shifted off Γ, lacks the crystal's symmetry. For 107 bulk crystals with that warning, the HSE06 gaps were within 0.1 eV of VASP's. Its effect on the slabs is untested.", "warnings": ["Nothing tests how far the two crystals would react in time, or whether this interface could be grown. Other faces, endings or oxygen contents can give very different values."], "caution": "Some of these results are doubtful; see the notes after them.", "substrate": {"formula": "ScAuSn", "space_group": "F-43m", "lattice_lengths_A": [6.45, 6.45, 6.45], "face": "(110)", "cells_in_the_ending": 1, "outer_planes_before_relaxing": "ScAuSn, ScAuSn at 2.3 Å", "on_the_relaxed_bare_face": "each element's outermost atom lies at a depth of 0.0 Å for Sn, 0.3 Å for Sc and 0.3 Å for Au", "hse06_gap_eV": 0.16, "r2scan_rvv10_gap_without_spin_orbit_coupling_eV": 0.22, "spin_orbit_coupling_included": true, "bare_ionisation_energy_eV": 4.16, "bare_electron_affinity_eV": 4.01}, "film": {"formula": "ScRh3", "space_group": "Pm-3m", "lattice_lengths_A": [3.891, 3.891, 3.891], "face": "(110)", "cells_in_the_ending": 1, "outer_planes_before_relaxing": "Rh₂, ScRh at 1.4 Å, Rh₂ at 2.8 Å", "on_the_relaxed_bare_face": "each element's outermost atom lies at a depth of 0.0 Å for Rh and 1.3 Å for Sc", "note": "The lattice lengths are the unstrained crystal's, and the bare levels the strained film's.", "bare_work_function_eV": 4.51}, "fit": "3 cells of ScRh₃(110) on 2 of ScAuSn(110), with [1-11] along [001], in 58.8 Å² and 120 atoms; the film is strained by −4.3% and −4.3% in the plane and +4.1% along its normal", "values": {"electron_barrier_eV": 0.33, "hole_barrier_eV": -0.18, "work_of_separation_J_per_m2": 3.81, "shortest_distance_across_A": 2.53, "interface_dipole_eV": 0.17}, "standard_errors": {"electron_barrier_eV": 0.18, "hole_barrier_eV": 0.18, "interface_dipole_eV": 0.18}, "definitions": {"electron_barrier_eV": "The substrate's conduction edge less the Fermi level.", "hole_barrier_eV": "The Fermi level less the substrate's valence edge.", "work_of_separation_J_per_m2": "The energy to part the interface into two relaxed slabs, with the film still strained.", "shortest_distance_across_A": "The shortest distance between an atom of the substrate and one of the film.", "interface_dipole_eV": "How far joining raises the film's levels against the substrate's, from where a common vacuum level puts them.", "standard_errors": "Rough allowances for tied endings, a field in a slab, charge in r²SCAN's bands or a semimetal's gap on the k-mesh. They aren't statistical, and leave out the method's own error."}, "search": ["the learned potential PET-MAD, with D3's dispersion, relaxed 32 placings of 2 pairs of endings, and has a work of separation of 3.96 J/m² for this one", "ScAuSn ends, before relaxing and in one cell of its face, in ScAuSn, ScAuSn at 2.3 Å", "ScRh₃ ends, before relaxing and in one cell of its face, in Rh₂, ScRh at 1.4 Å, Rh₂ at 2.8 Å"], "other_endings": ["in the same DFT with ScRh₃ ending in ScRh, Rh₂ at 1.4 Å, ScRh at 2.8 Å, which ranks 1.02 J/m² behind: electron barrier 0.30 eV, hole barrier −0.14 eV, dipole −0.45 eV and work of separation 2.79 J/m², with a bare work function of 3.86 eV for ScRh₃ and Rh–Sc nearest across (its joined cell's furthest atom, of Sn, moved 0.80 Å; less sure, for a negative barrier)"], "bonding": "shortest distance across 2.53 Å (Rh–Sc, the film's atom first); contacts within 1.17 times their covalent radii and 0.7 Å of both atoms' shortest: Rh–Sc 11.9 per nm² at 2.53–2.76 Å, Rh–Sn 15.3 per nm² at 2.62–2.97 Å, Rh–Au 15.3 per nm² at 2.70–3.13 Å, Sc–Au 1.7 per nm² at 3.17 Å, Sc–Sn 1.7 per nm² at 3.17 Å", "structure": {"cell_A": [[0.0, 6.45, 0.0], [-9.121, 0.0, 0.0], [0.0, 0.0, 50.4]], "symbols": "Sc Au Sn Sc Au Sn Sc Au Sn Sc Au Sn Sc Au Sn Sc Au Sn Sc Au Sn Sc Au Sn Sc Au Sn Sc Au Sn Sc Au Sn Sc Au Sn Sc Au Sn Sc Au Sn Sc Au Sn Sc Au Sn Sc Au Sn Sc Au Sn Sc Au Sn Sc Au Sn Sc Rh Rh Rh Sc Rh Rh Rh Sc Rh Rh Rh Sc Rh Rh Rh Sc Rh Rh Rh Sc Rh Rh Rh Sc Rh Rh Rh Sc Rh Rh Rh Sc Rh Rh Rh Sc Rh Rh Rh Sc Rh Rh Rh Sc Rh Rh Rh Sc Rh Rh Rh Sc Rh Rh Rh Sc Rh Rh Rh", "substrate_atoms": 60, "positions_from_the_learned_potential_A": [[-2.28, 3.28, 7.88], [-4.56, 4.96, 7.82], [-2.29, 0.13, 7.54], [-4.56, 0.0, 10.04], [-2.28, 1.58, 10.07], [-4.56, 3.2, 10.05], [-2.28, 3.22, 12.34], [-4.56, 4.84, 12.34], [-2.28, 0.0, 12.34], [-0.0, 0.0, 14.62], [-2.28, 1.61, 14.62], [-4.56, 3.22, 14.62], [-2.28, 3.22, 16.9], [-0.0, 4.84, 16.9], [-2.28, 0.0, 16.9], [-4.56, 0.0, 19.18], [-2.28, 1.61, 19.18], [-0.0, 3.22, 19.18], [-2.28, 3.22, 21.46], [-4.56, 4.84, 21.46], [-2.28, 0.0, 21.46], [-4.56, 0.0, 23.74], [-2.28, 1.61, 23.74], [-4.56, 3.22, 23.74], [-2.33, 3.15, 26.12], [-4.55, 4.79, 25.97], [-2.21, 6.4, 25.99], [-4.48, 0.2, 28.02], [-2.01, 1.29, 28.35], [-4.9, 3.75, 28.59], [-6.84, 3.28, 7.88], [-0.0, 4.96, 7.82], [-6.85, 0.13, 7.54], [-9.12, 0.0, 10.04], [-6.84, 1.58, 10.07], [-0.0, 3.2, 10.05], [-6.84, 3.22, 12.34], [0.0, 4.84, 12.34], [-6.84, 0.0, 12.34], [-4.56, 0.0, 14.62], [-6.84, 1.61, 14.62], [0.0, 3.22, 14.62], [-6.84, 3.22, 16.9], [-4.56, 4.84, 16.9], [-6.84, 0.0, 16.9], [0.0, 0.0, 19.18], [-6.84, 1.61, 19.18], [-4.56, 3.22, 19.18], [-6.84, 3.22, 21.46], [0.0, 4.84, 21.46], [-6.84, 0.0, 21.46], [0.0, 0.0, 23.74], [-6.84, 1.61, 23.74], [0.0, 3.22, 23.74], [-6.85, 3.23, 26.02], [-9.11, 4.81, 26.01], [-6.83, 0.02, 25.97], [-8.2, 5.94, 28.7], [-6.73, 1.69, 28.26], [-0.35, 3.44, 28.38], [-3.51, 5.83, 42.86], [-1.99, 1.53, 42.82], [-4.26, 1.54, 41.47], [-5.8, 5.82, 41.47], [-5.03, 3.68, 40.0], [-3.51, 5.83, 40.08], [-5.79, 5.84, 38.6], [-4.28, 1.53, 38.6], [-3.51, 5.83, 37.18], [-5.03, 3.68, 37.18], [-4.27, 1.53, 35.75], [-5.79, 5.83, 35.75], [-5.03, 3.69, 34.33], [-3.51, 5.83, 34.32], [-5.8, 5.85, 32.91], [-4.28, 1.53, 32.91], [-3.52, 5.8, 31.47], [-5.03, 3.71, 31.47], [-4.25, 1.6, 30.1], [-5.79, 5.84, 30.04], [-6.55, 1.53, 42.86], [-5.03, 3.68, 42.82], [-7.3, 3.69, 41.47], [-8.84, 1.52, 41.47], [-8.07, 5.83, 40.0], [-6.55, 1.53, 40.08], [-8.83, 1.54, 38.6], [-7.32, 3.68, 38.6], [-6.55, 1.53, 37.18], [-8.08, 5.83, 37.18], [-7.32, 3.68, 35.75], [-8.84, 1.53, 35.75], [-8.08, 5.83, 34.34], [-6.55, 1.53, 34.34], [-8.84, 1.52, 32.93], [-7.3, 3.69, 32.93], [-6.58, 1.56, 31.47], [-8.07, 5.82, 31.48], [-7.32, 3.72, 29.96], [-8.89, 1.53, 30.11], [-0.47, 3.68, 42.86], [-8.07, 5.83, 42.82], [-1.22, 5.84, 41.47], [-2.76, 3.67, 41.47], [-1.99, 1.53, 40.0], [-0.47, 3.68, 40.08], [-2.75, 3.69, 38.6], [-1.24, 5.83, 38.6], [-0.47, 3.68, 37.18], [-1.99, 1.53, 37.18], [-1.23, 5.83, 35.75], [-2.75, 3.68, 35.75], [-2.0, 1.53, 34.33], [-0.47, 3.68, 34.34], [-2.75, 3.67, 32.9], [-1.24, 5.84, 32.91], [-0.44, 3.67, 31.57], [-2.02, 1.52, 31.44], [-1.26, 5.76, 30.1], [-2.62, 3.63, 29.88]], "relaxed_positions_A": [[-2.28, 3.28, 7.88], [-4.56, 4.96, 7.82], [-2.29, 0.13, 7.54], [-4.56, 0.0, 10.04], [-2.28, 1.58, 10.07], [-4.56, 3.2, 10.05], [-2.28, 3.22, 12.34], [-4.56, 4.84, 12.34], [-2.28, 0.0, 12.34], [0.0, 0.0, 14.62], [-2.28, 1.61, 14.62], [-4.56, 3.22, 14.62], [-2.28, 3.22, 16.9], [0.0, 4.84, 16.9], [-2.28, 0.0, 16.9], [-4.56, 0.0, 19.18], [-2.28, 1.61, 19.18], [0.0, 3.22, 19.18], [-2.28, 3.22, 21.46], [-4.56, 4.84, 21.46], [-2.28, 0.0, 21.46], [-4.56, 0.0, 23.74], [-2.28, 1.61, 23.74], [-4.56, 3.22, 23.74], [-2.33, 3.16, 26.12], [-4.55, 4.8, 25.96], [-2.2, 6.39, 25.98], [-4.47, 0.17, 28.04], [-2.02, 1.3, 28.33], [-4.88, 3.73, 28.58], [-6.84, 3.28, 7.88], [-0.0, 4.96, 7.82], [-6.85, 0.13, 7.54], [-9.12, 0.0, 10.04], [-6.84, 1.58, 10.07], [-0.0, 3.2, 10.05], [-6.84, 3.22, 12.34], [0.0, 4.84, 12.34], [-6.84, 0.0, 12.34], [-4.56, 0.0, 14.62], [-6.84, 1.61, 14.62], [0.0, 3.22, 14.62], [-6.84, 3.22, 16.9], [-4.56, 4.84, 16.9], [-6.84, 0.0, 16.9], [0.0, 0.0, 19.18], [-6.84, 1.61, 19.18], [-4.56, 3.22, 19.18], [-6.84, 3.22, 21.46], [0.0, 4.84, 21.46], [-6.84, 0.0, 21.46], [0.0, 0.0, 23.74], [-6.84, 1.61, 23.74], [0.0, 3.22, 23.74], [-6.85, 3.24, 26.05], [-9.1, 4.8, 26.01], [-6.85, 0.02, 25.98], [-8.15, 5.92, 28.74], [-6.72, 1.69, 28.29], [-0.39, 3.48, 28.42], [-3.5, 5.84, 42.86], [-1.99, 1.54, 42.83], [-4.26, 1.55, 41.47], [-5.8, 5.83, 41.48], [-5.03, 3.69, 40.01], [-3.51, 5.84, 40.09], [-5.79, 5.84, 38.6], [-4.27, 1.53, 38.6], [-3.51, 5.84, 37.19], [-5.03, 3.69, 37.19], [-4.27, 1.54, 35.76], [-5.79, 5.84, 35.76], [-5.03, 3.69, 34.32], [-3.51, 5.83, 34.34], [-5.79, 5.85, 32.92], [-4.28, 1.52, 32.93], [-3.5, 5.79, 31.48], [-5.03, 3.69, 31.48], [-4.22, 1.59, 30.12], [-5.77, 5.81, 30.08], [-6.55, 1.54, 42.86], [-5.03, 3.69, 42.83], [-7.3, 3.7, 41.47], [-8.84, 1.53, 41.48], [-8.07, 5.84, 40.01], [-6.55, 1.54, 40.09], [-8.83, 1.54, 38.6], [-7.32, 3.68, 38.6], [-6.55, 1.54, 37.19], [-8.07, 5.84, 37.19], [-7.31, 3.69, 35.76], [-8.83, 1.54, 35.76], [-8.07, 5.84, 34.33], [-6.55, 1.54, 34.34], [-8.83, 1.54, 32.95], [-7.3, 3.69, 32.93], [-6.58, 1.56, 31.46], [-8.08, 5.85, 31.5], [-7.32, 3.71, 29.98], [-8.9, 1.54, 30.09], [-0.46, 3.69, 42.86], [-8.07, 5.84, 42.83], [-1.22, 5.85, 41.47], [-2.76, 3.68, 41.48], [-1.99, 1.54, 40.01], [-0.47, 3.69, 40.09], [-2.75, 3.69, 38.6], [-1.23, 5.83, 38.6], [-0.47, 3.69, 37.19], [-1.99, 1.54, 37.19], [-1.23, 5.84, 35.76], [-2.75, 3.69, 35.76], [-2.0, 1.54, 34.32], [-0.47, 3.69, 34.36], [-2.75, 3.68, 32.93], [-1.25, 5.85, 32.93], [-0.44, 3.68, 31.58], [-2.01, 1.52, 31.45], [-1.26, 5.78, 30.08], [-2.64, 3.64, 29.94]], "largest_force_eV_per_A": 0.015}, "notes_on_the_results": {"warnings": ["A negative barrier's size isn't reliable, since the edges were corrected after the charge had settled, and the k-mesh misses the band's extremum. It means that there is little or no barrier, and that the other is about the gap."]}, "run_times": ["structure search with the learned potential PET-MAD and D3 (120 atoms): 158 s on 16 vCPUs (Intel Xeon).", "r²SCAN+rVV10 potentials and edges of a bulk crystal in our DFT code (3 atoms): 4 s on 16 vCPUs (AMD EPYC).", "HSE06 band edges of a bulk crystal in our DFT code (3 atoms): 10 s on 16 vCPUs (AMD EPYC).", "r²SCAN+rVV10 relaxation of a slab in our DFT code, 5 runs (60 to 120 atoms): 56 to 458 s each on 16 vCPUs (AMD EPYC, Intel Xeon).", "r²SCAN+rVV10 single point of a slab in our DFT code, 2 runs (120 atoms): 207 to 323 s each on 60 vCPUs (AMD EPYC, Intel Xeon).", "r²SCAN+rVV10 single point of a slab in our DFT code, 3 runs (60 atoms): 58 to 79 s each on 16 vCPUs (AMD EPYC)."]}